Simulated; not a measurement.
{"material": "Pnma NaMgF₃(001) on Ia-3 Ho₂O₃(110)", "family": "junctions of semiconductors and insulators", "design": {"substrate": "Ho2O3", "film": "NaMgF3", "fit": 1}, "method": "One abrupt interface between two stoichiometric slabs in vacuum, at 0 K, with the film strained to the substrate. Indices are on the axes of each space group's standard setting. Each crystal was relaxed beforehand in r²SCAN+rVV10 in VASP. The learned potential PET-MAD ranked its faces and endings, and with D3 chose the arrangement, and but for magnetic metals and some other magnets set the film's thinning and inner displacements and each slab's far face, which DFT holds as they are. r²SCAN+rVV10 in our DFT code (PAW, 480 eV, dipole correction) relaxed up to 6 Å on each side of the interface, and the same atoms of each slab alone, for up to three pairs of endings. The values are those of the pair with the highest work of separation less the cost of its two cuts, which is the potential's less what the bare slabs gain in DFT. Band edges are those of the unstrained bulk crystals in HSE06, plus any spin–orbit shift from r²SCAN in VASP, lined up by the atoms' potentials in each slab's middle, and followed to the interface along any field there.", "check_against_measurements": {"summary": "The valence offsets were compared with published measurements on 103 pairs, whatever face was measured, and the conduction offsets on 40, many of them derived from measured gaps. They were 0.91 and 0.93 eV off (root mean square). Half of the valence offsets were within 0.38 eV, but 19 missed by over 1 eV, and the worst by 3.9 eV. Sorted afterwards, those with a face that is said to be made neutral by a partly filled plane, or with a warning of a field, did no better than predicting no change, and those with a gap of over 6 eV were about 1.2 eV off. The work and the dipole are unchecked. About a fifth of the library was added after this comparison: most of its magnets, ordered alloys and semimetals, every crystal of over 24 atoms, and those with Pr, Nd or a noble gas.", "properties": {"valence offset": {"bar": "missed, with a mean error in a change of 0.92 eV, against a bar of 0.35 and 1.76 for predicting no change", "least_change_taken_as_resolved": "0.95 eV"}, "conduction offset": {"bar": "missed, with a mean error in a change of 0.70 eV, against a bar of 0.35 and 1.42 for predicting no change", "least_change_taken_as_resolved": "0.95 eV"}}}, "known_limit": "Where our DFT code holds a lanthanide's 4f shell in the core, it uses pslibrary's PAW files with an added f projector. That projector was set by agreement with VASP, so a repeat in VASP isn't wholly independent.", "warnings": ["The 4f electrons of Ho are held in the core, as for a trivalent atom, by pslibrary's PAW files with an added f projector that was set by agreement with VASP.", "Only those faces of Ho₂O₃ that have small cells were tried, so it may have one of lower energy.", "Nothing tests how far the two crystals would react in time, or whether this interface could be grown. Other faces, endings or oxygen contents can give very different values."], "substrate": {"formula": "Ho2O3", "space_group": "Ia-3", "lattice_lengths_A": [10.5, 10.5, 10.5], "face": "(110)", "cells_in_the_ending": 1, "outer_planes_before_relaxing": "Ho₃O₃, HoO₃ at 0.4 Å, HoO₃ at 1.9 Å, Ho₃O₂ at 2.2 Å", "on_the_relaxed_bare_face": "each element's outermost atom lies at a depth of 0.0 Å for O and 0.1 Å for Ho", "hse06_gap_eV": 5.54, "r2scan_rvv10_gap_without_spin_orbit_coupling_eV": 4.48, "spin_orbit_coupling_included": true, "bare_ionisation_energy_eV": 5.9, "bare_electron_affinity_eV": 0.37}, "film": {"formula": "NaMgF3", "space_group": "Pnma", "lattice_lengths_A": [5.442, 7.553, 5.269], "face": "(001)", "cells_in_the_ending": 1, "outer_planes_before_relaxing": "F₂, F at 0.5 Å, Na₂Mg₂ at 1.0 Å, F at 1.6 Å", "on_the_relaxed_bare_face": "each element's outermost atom lies at a depth of 0.0 Å for F, 0.5 Å for Na and 1.0 Å for Mg", "note": "The lattice lengths are the unstrained crystal's, and the bare levels the strained film's.", "hse06_gap_eV": 9.61, "r2scan_rvv10_gap_without_spin_orbit_coupling_eV": 8.16, "spin_orbit_coupling_included": false, "bare_ionisation_energy_eV": 10.46, "bare_electron_affinity_eV": 0.85}, "fit": "2 cells of NaMgF₃(001) on 1 of Ho₂O₃(110), with [1-10] along [1-1-1], in 78.0 Å² and 240 atoms; the film is strained by −1.7% and −3.5% in the plane and +2.3% along its normal", "values": {"valence_offset_eV": -3.37, "conduction_offset_eV": 0.7, "work_of_separation_J_per_m2": 1.04, "shortest_distance_across_A": 2.07, "interface_dipole_eV": 1.18, "alignment": "straddling (type I), with the lower conduction edge in Ho₂O₃ and the higher valence edge in Ho₂O₃"}, "standard_errors": {"work_of_separation_J_per_m2": 0.02, "valence_offset_eV": 0.48, "conduction_offset_eV": 0.48, "interface_dipole_eV": 0.58, "shortest_distance_across_A": 0.11}, "definitions": {"valence_offset_eV": "The film's valence edge less the substrate's.", "conduction_offset_eV": "The film's conduction edge less the substrate's.", "work_of_separation_J_per_m2": "The energy to part the interface into two relaxed slabs, with the film still strained.", "shortest_distance_across_A": "The shortest distance between an atom of the substrate and one of the film.", "interface_dipole_eV": "How far joining raises the film's levels against the substrate's, from where a common vacuum level puts them.", "standard_errors": "Rough allowances for tied endings, a field in a slab, charge in r²SCAN's bands or a semimetal's gap on the k-mesh. They aren't statistical, and leave out the method's own error."}, "search": ["the learned potential PET-MAD, with D3's dispersion, relaxed 32 placings of 2 pairs of endings, and has a work of separation of 1.10 J/m² for this one", "Ho₂O₃ ends, before relaxing and in one cell of its face, in Ho₃O₃, HoO₃ at 0.4 Å, HoO₃ at 1.9 Å, Ho₃O₂ at 2.2 Å", "NaMgF₃ ends, before relaxing and in one cell of its face, in F₂, F at 0.5 Å, Na₂Mg₂ at 1.0 Å, F at 1.6 Å", "the potential has no spin, and was given Y in place of Ho"], "other_endings": ["in the same DFT with Ho₂O₃ ending in HoO₃, Ho₃O₂ at 0.4 Å, O at 0.6 Å, Ho₃O₃ at 2.1 Å, which ranks 0.04 J/m² behind: valence offset −4.33 eV, conduction offset −0.25 eV, dipole +0.02 eV and work of separation 1.00 J/m², with a bare ionisation energy of 6.11 eV for Ho₂O₃ and F–Ho nearest across (its joined cell's furthest atom, of Na, moved 1.00 Å)", "another pair of endings ties with the first, in this ranking or in the potential's alone, so its values could have come first"], "bonding": "shortest distance across 2.07 Å (Mg–O, the film's atom first); contacts within 1.17 times their covalent radii and 0.7 Å of both atoms' shortest: Mg–O 3.8 per nm² at 2.07–2.20 Å, F–Ho 9.0 per nm² at 2.24–2.74 Å, Na–O 1.3 per nm² at 2.47 Å", "structure": {"cell_A": [[9.093, 0.0, 0.0], [-3.031, 8.573, 0.0], [0.0, 0.0, 50.4]], "symbols": "O Ho O O Ho Ho O O Ho O Ho O O O Ho Ho O O O Ho O Ho O O Ho Ho O O Ho O Ho O O O Ho Ho O O O Ho O Ho O O Ho Ho O O Ho O Ho O O O Ho Ho O O O Ho O Ho O O Ho Ho O O Ho O Ho O O O Ho Ho O O O Ho O Ho O O Ho Ho O O Ho O Ho O O O Ho Ho O O O Ho F F F Na Mg Mg Na F F F F F F Na Mg Mg Na F F F F F F Na Mg Mg Na F F F F F F Na Mg Mg Na F F F F F F Na Mg Mg Na F F F F F F Na Mg Mg Na F F F F F F Na Mg Mg Na F F F F F F Na Mg Mg Na F F F F F F Na Mg Mg Na F F F F F F Na Mg Mg Na F F F F F F Na Mg Mg Na F F F F F F Na Mg Mg Na F F F F F F Na Mg Mg Na F F F F F F Na Mg Mg Na F F F", "substrate_atoms": 100, "positions_from_the_learned_potential_A": [[0.84, 4.23, 6.79], [4.29, 0.21, 6.96], [3.81, 2.33, 6.84], [6.61, 5.89, 7.0], [1.52, 2.2, 7.15], [4.58, 6.48, 7.18], [2.43, 6.91, 7.03], [-0.67, 1.92, 7.35], [-1.25, 4.13, 7.33], [2.26, 0.01, 7.4], [1.71, 5.3, 8.51], [5.21, 7.76, 8.76], [5.2, 0.79, 8.81], [4.01, 5.18, 8.78], [4.37, 2.97, 8.9], [-1.7, 7.21, 8.83], [6.55, 3.36, 9.05], [2.05, 3.07, 9.08], [-0.47, 5.35, 9.05], [7.42, 1.24, 9.16], [-0.73, 8.48, 10.47], [4.34, 6.56, 10.59], [2.03, 6.37, 10.54], [-0.46, 2.29, 10.74], [-1.5, 4.3, 10.81], [1.51, 8.57, 10.82], [6.54, 6.29, 10.87], [4.03, 2.21, 11.03], [1.72, 2.02, 11.04], [6.8, 0.07, 11.13], [-1.32, 7.36, 12.45], [6.53, 3.21, 12.52], [4.02, 5.54, 12.53], [-0.47, 5.21, 12.61], [1.71, 5.64, 12.69], [7.77, 1.35, 12.69], [2.04, 3.44, 12.76], [0.85, 7.78, 12.84], [0.85, 0.8, 12.85], [4.35, 3.35, 12.93], [3.88, 8.57, 14.22], [7.38, 4.43, 14.3], [-2.31, 6.67, 14.31], [3.75, 1.82, 14.46], [4.55, 6.43, 14.54], [1.52, 2.14, 14.54], [-0.72, 2.46, 14.63], [2.31, 6.19, 14.78], [1.71, 8.43, 14.78], [5.21, 4.29, 14.86], [7.77, 0.93, 16.16], [2.18, 3.49, 16.23], [-0.85, 5.08, 16.24], [0.99, 0.85, 16.32], [-1.71, 7.22, 16.4], [4.35, 2.94, 16.4], [0.47, 7.65, 16.48], [5.07, 7.32, 16.56], [5.59, 1.08, 16.57], [1.32, 5.5, 16.64], [5.34, 4.2, 17.94], [1.32, 2.28, 18.02], [8.1, 2.1, 18.02], [2.56, 6.57, 18.17], [4.55, -0.0, 18.26], [-1.52, 4.29, 18.26], [3.5, 2.0, 18.34], [-2.04, 6.47, 18.49], [4.74, 6.29, 18.5], [0.72, 4.37, 18.58], [4.73, 3.09, 19.91], [0.46, 7.48, 19.97], [0.99, 1.29, 20.02], [5.59, 0.92, 20.06], [7.77, 1.36, 20.13], [1.72, 5.6, 20.15], [5.09, 7.73, 20.2], [6.93, 3.52, 20.29], [3.88, 5.1, 20.26], [-1.72, 7.66, 20.35], [0.87, 4.25, 21.78], [4.36, 0.09, 21.77], [3.64, 2.28, 21.67], [6.81, 6.18, 21.97], [1.45, 2.12, 22.12], [4.52, 6.43, 22.09], [2.28, 6.73, 22.1], [8.35, 1.82, 22.27], [-1.37, 4.16, 22.32], [2.17, 0.0, 22.39], [1.74, 5.18, 23.65], [5.16, 7.6, 23.99], [5.22, 0.74, 23.73], [3.94, 4.87, 23.34], [4.28, 2.82, 23.68], [-1.7, 7.23, 23.8], [6.38, 3.26, 23.65], [2.03, 3.03, 24.31], [-0.54, 5.3, 24.21], [7.27, 1.16, 24.03], [7.48, 4.42, 43.61], [4.57, 6.47, 43.61], [1.11, 4.92, 43.33], [5.47, 4.66, 42.78], [5.38, 7.88, 42.65], [-0.56, 5.65, 42.65], [-0.6, 2.51, 43.06], [4.14, 2.78, 42.66], [6.64, 2.59, 41.63], [0.09, 0.79, 41.62], [-0.88, 4.8, 40.96], [1.65, 3.01, 40.96], [5.59, 4.84, 40.52], [7.16, 0.62, 39.95], [3.98, 5.77, 39.98], [7.01, 3.63, 39.98], [-2.2, 6.67, 39.98], [-0.66, 2.43, 39.46], [5.8, 2.56, 38.88], [3.37, 4.27, 38.88], [7.3, 4.69, 38.34], [4.88, 6.4, 38.34], [0.85, 4.56, 37.79], [5.33, 4.47, 37.3], [5.48, 7.9, 37.26], [-0.58, 5.75, 37.26], [-0.43, 2.75, 37.21], [4.05, 2.66, 36.72], [6.7, 2.54, 36.17], [0.02, 0.82, 36.17], [-0.88, 4.68, 35.65], [1.53, 2.97, 35.65], [5.57, 4.81, 35.09], [7.15, 0.6, 34.6], [3.97, 5.75, 34.56], [7.0, 3.61, 34.56], [-2.24, 6.62, 34.51], [-0.66, 2.41, 34.03], [5.79, 2.55, 33.47], [3.37, 4.25, 33.48], [7.3, 4.69, 32.95], [4.88, 6.4, 32.95], [0.85, 4.56, 32.4], [5.33, 4.47, 31.91], [5.48, 7.9, 31.86], [-0.58, 5.75, 31.86], [-0.43, 2.75, 31.82], [4.05, 2.66, 31.33], [6.72, 2.57, 30.81], [-0.0, 0.82, 30.75], [-0.86, 4.72, 30.2], [1.56, 2.93, 30.24], [5.58, 4.83, 29.65], [7.15, 0.63, 29.32], [3.97, 5.74, 29.09], [7.01, 3.65, 29.14], [-2.24, 6.64, 29.07], [-0.66, 2.45, 28.63], [5.8, 2.35, 28.38], [3.22, 4.25, 28.1], [7.32, 4.65, 27.43], [4.82, 6.34, 27.41], [0.82, 4.54, 26.82], [5.66, 4.72, 25.81], [5.33, 7.79, 26.24], [-0.56, 5.71, 26.25], [-0.12, 2.63, 26.49], [4.29, 2.86, 26.02], [6.99, 2.41, 25.93], [0.24, 0.77, 25.44], [4.45, 0.13, 43.61], [1.54, 2.19, 43.61], [7.17, 0.64, 43.33], [2.44, 0.37, 42.78], [2.35, 3.59, 42.65], [5.5, 1.36, 42.65], [2.43, 6.8, 43.06], [-1.92, 7.06, 42.66], [0.58, 6.88, 41.63], [3.12, 5.08, 41.62], [5.18, 0.51, 40.96], [4.68, 7.3, 40.96], [2.56, 0.55, 40.52], [1.1, 4.9, 39.95], [0.95, 1.48, 39.98], [0.95, 7.91, 39.98], [3.86, 2.39, 39.98], [2.37, 6.72, 39.46], [-0.27, 6.84, 38.88], [-2.69, 8.55, 38.88], [4.27, 0.4, 38.34], [1.85, 2.11, 38.34], [6.91, 0.27, 37.79], [2.3, 0.19, 37.3], [2.45, 3.61, 37.26], [5.48, 1.47, 37.26], [2.6, 7.03, 37.21], [-2.01, 6.95, 36.72], [0.64, 6.82, 36.17], [3.05, 5.11, 36.17], [5.18, 0.39, 35.65], [4.57, 7.25, 35.65], [2.54, 0.52, 35.09], [1.09, 4.89, 34.6], [0.94, 1.47, 34.56], [0.94, 7.9, 34.56], [3.82, 2.33, 34.51], [2.37, 6.7, 34.03], [-0.28, 6.83, 33.47], [-2.7, 8.54, 33.48], [4.27, 0.4, 32.95], [1.85, 2.11, 32.95], [6.91, 0.27, 32.4], [2.3, 0.19, 31.91], [2.45, 3.61, 31.86], [5.48, 1.47, 31.86], [2.6, 7.03, 31.82], [-2.01, 6.95, 31.33], [0.62, 6.84, 30.78], [3.05, 5.1, 30.74], [5.14, 0.39, 30.26], [4.59, 7.24, 30.22], [2.45, 0.45, 29.59], [1.1, 4.84, 29.12], [0.89, 1.46, 29.14], [0.91, 7.88, 29.19], [3.73, 2.4, 29.2], [2.37, 6.76, 28.66], [-0.22, 6.8, 27.96], [0.14, 0.0, 27.98], [4.22, 0.43, 27.55], [1.85, 2.16, 27.49], [6.64, 0.03, 26.38], [2.15, 0.18, 26.71], [2.51, 3.66, 26.34], [5.51, 1.56, 26.72], [2.04, 7.13, 26.54], [-2.19, 6.74, 25.99], [0.2, 7.44, 25.36], [2.84, 5.43, 25.62]], "relaxed_positions_A": [[0.84, 4.23, 6.79], [4.29, 0.21, 6.96], [3.81, 2.33, 6.84], [6.61, 5.89, 7.0], [1.52, 2.2, 7.15], [4.58, 6.48, 7.18], [2.43, 6.91, 7.03], [-0.67, 1.92, 7.35], [-1.25, 4.13, 7.33], [2.26, 0.01, 7.4], [1.71, 5.3, 8.51], [5.21, 7.76, 8.76], [5.2, 0.79, 8.81], [4.01, 5.18, 8.78], [4.37, 2.97, 8.9], [-1.7, 7.21, 8.83], [6.55, 3.36, 9.05], [2.05, 3.07, 9.08], [-0.47, 5.35, 9.05], [7.42, 1.24, 9.16], [-0.73, 8.48, 10.47], [4.34, 6.56, 10.59], [2.03, 6.37, 10.54], [-0.46, 2.29, 10.74], [-1.5, 4.3, 10.81], [1.51, 8.57, 10.82], [6.54, 6.29, 10.87], [4.03, 2.21, 11.03], [1.72, 2.02, 11.04], [6.8, 0.07, 11.13], [-1.32, 7.36, 12.45], [6.53, 3.21, 12.52], [4.02, 5.54, 12.53], [-0.47, 5.21, 12.61], [1.71, 5.64, 12.69], [7.77, 1.35, 12.69], [2.04, 3.44, 12.76], [0.85, 7.78, 12.84], [0.85, 0.8, 12.85], [4.35, 3.35, 12.93], [3.88, 8.57, 14.22], [7.38, 4.43, 14.3], [-2.31, 6.67, 14.31], [3.75, 1.82, 14.46], [4.55, 6.43, 14.54], [1.52, 2.14, 14.54], [-0.72, 2.46, 14.63], [2.31, 6.19, 14.78], [1.71, 8.43, 14.78], [5.21, 4.29, 14.86], [7.77, 0.93, 16.16], [2.18, 3.49, 16.23], [-0.85, 5.08, 16.24], [0.99, 0.85, 16.32], [-1.71, 7.22, 16.4], [4.35, 2.94, 16.4], [0.47, 7.65, 16.48], [5.07, 7.32, 16.56], [5.59, 1.08, 16.57], [1.32, 5.5, 16.64], [5.34, 4.2, 17.94], [1.32, 2.28, 18.02], [8.1, 2.1, 18.02], [2.56, 6.57, 18.17], [4.55, 0.0, 18.26], [-1.52, 4.29, 18.26], [3.5, 2.0, 18.34], [-2.04, 6.47, 18.49], [4.74, 6.29, 18.5], [0.72, 4.37, 18.58], [4.74, 3.09, 19.87], [0.46, 7.48, 19.95], [0.99, 1.27, 19.99], [5.59, 0.92, 20.04], [7.76, 1.35, 20.09], [1.73, 5.62, 20.11], [5.09, 7.73, 20.18], [6.93, 3.5, 20.26], [3.88, 5.1, 20.25], [-1.72, 7.66, 20.32], [0.88, 4.25, 21.71], [4.35, 0.1, 21.73], [3.63, 2.27, 21.61], [6.82, 6.17, 21.91], [1.46, 2.11, 22.04], [4.52, 6.44, 22.04], [2.29, 6.73, 22.04], [8.35, 1.84, 22.2], [-1.35, 4.16, 22.23], [2.18, 0.0, 22.33], [1.75, 5.17, 23.54], [5.17, 7.62, 23.89], [5.22, 0.75, 23.69], [3.95, 4.88, 23.3], [4.27, 2.82, 23.59], [-1.7, 7.22, 23.71], [6.37, 3.26, 23.54], [2.04, 3.02, 24.21], [-0.54, 5.3, 24.12], [7.28, 1.2, 23.95], [7.45, 4.42, 43.51], [4.54, 6.48, 43.51], [1.08, 4.93, 43.23], [5.44, 4.66, 42.68], [5.35, 7.88, 42.54], [-0.59, 5.65, 42.54], [-0.63, 2.52, 42.96], [4.11, 2.78, 42.55], [6.61, 2.6, 41.52], [0.06, 0.8, 41.52], [-0.91, 4.81, 40.86], [1.62, 3.02, 40.86], [5.56, 4.84, 40.42], [7.13, 0.62, 39.84], [3.95, 5.77, 39.87], [6.98, 3.63, 39.87], [-2.23, 6.68, 39.88], [-0.69, 2.43, 39.36], [5.77, 2.56, 38.77], [3.34, 4.27, 38.77], [7.27, 4.7, 38.24], [4.85, 6.4, 38.24], [0.82, 4.57, 37.68], [5.31, 4.48, 37.2], [5.45, 7.9, 37.15], [-0.61, 5.76, 37.15], [-0.46, 2.75, 37.11], [4.03, 2.67, 36.62], [6.67, 2.54, 36.07], [-0.01, 0.83, 36.07], [-0.91, 4.68, 35.54], [1.5, 2.97, 35.54], [5.54, 4.81, 34.99], [7.12, 0.61, 34.5], [3.94, 5.76, 34.46], [6.97, 3.62, 34.46], [-2.27, 6.62, 34.41], [-0.69, 2.42, 33.92], [5.76, 2.55, 33.37], [3.34, 4.26, 33.37], [7.27, 4.7, 32.84], [4.85, 6.4, 32.84], [0.82, 4.57, 32.29], [5.31, 4.48, 31.8], [5.45, 7.9, 31.76], [-0.61, 5.76, 31.76], [-0.46, 2.75, 31.71], [4.03, 2.67, 31.23], [6.68, 2.59, 30.73], [-0.02, 0.83, 30.67], [-0.88, 4.72, 30.11], [1.52, 2.94, 30.15], [5.54, 4.83, 29.56], [7.13, 0.6, 29.15], [3.94, 5.75, 28.97], [6.97, 3.65, 29.04], [-2.28, 6.63, 28.92], [-0.69, 2.45, 28.57], [5.78, 2.34, 28.27], [3.19, 4.25, 28.02], [7.3, 4.66, 27.35], [4.82, 6.35, 27.34], [0.78, 4.52, 26.76], [5.83, 4.62, 25.53], [5.29, 7.75, 26.09], [-0.56, 5.72, 26.15], [-0.16, 2.63, 26.46], [4.29, 2.92, 25.91], [6.97, 2.43, 25.82], [0.16, 0.8, 25.37], [4.42, 0.14, 43.51], [1.51, 2.19, 43.51], [7.14, 0.64, 43.23], [2.41, 0.38, 42.68], [2.32, 3.6, 42.54], [5.47, 1.37, 42.54], [2.4, 6.81, 42.96], [-1.95, 7.07, 42.55], [0.55, 6.89, 41.52], [3.1, 5.08, 41.52], [5.16, 0.52, 40.86], [4.65, 7.3, 40.86], [2.53, 0.56, 40.42], [1.07, 4.91, 39.84], [0.92, 1.49, 39.87], [0.92, 7.92, 39.87], [3.83, 2.39, 39.88], [2.34, 6.72, 39.36], [-0.29, 6.85, 38.77], [-2.72, 8.56, 38.77], [4.24, 0.41, 38.24], [1.82, 2.12, 38.24], [6.88, 0.28, 37.68], [2.27, 0.19, 37.2], [2.42, 3.62, 37.15], [5.46, 1.47, 37.15], [2.57, 7.04, 37.11], [-2.04, 6.96, 36.62], [0.61, 6.83, 36.07], [3.02, 5.12, 36.07], [5.15, 0.4, 35.54], [4.54, 7.26, 35.54], [2.51, 0.53, 34.99], [1.06, 4.9, 34.5], [0.91, 1.47, 34.46], [0.91, 7.9, 34.46], [3.79, 2.34, 34.41], [2.34, 6.71, 33.92], [-0.31, 6.84, 33.37], [-2.73, 8.55, 33.37], [4.24, 0.41, 32.84], [1.82, 2.12, 32.84], [6.88, 0.28, 32.29], [2.27, 0.19, 31.8], [2.42, 3.62, 31.76], [5.46, 1.47, 31.76], [2.57, 7.04, 31.71], [-2.04, 6.96, 31.23], [0.6, 6.85, 30.69], [3.03, 5.11, 30.65], [5.13, 0.39, 30.17], [4.55, 7.25, 30.13], [2.45, 0.47, 29.53], [1.08, 4.84, 29.02], [0.87, 1.46, 29.05], [0.89, 7.9, 29.09], [3.71, 2.4, 29.07], [2.34, 6.78, 28.54], [-0.24, 6.82, 27.86], [0.14, 0.01, 27.9], [4.17, 0.48, 27.45], [1.83, 2.17, 27.42], [6.64, 0.05, 26.35], [2.08, 0.21, 26.59], [2.49, 3.69, 26.24], [5.47, 1.58, 26.59], [1.98, 7.22, 26.4], [-2.21, 6.73, 25.88], [0.13, 7.49, 25.25], [2.71, 5.49, 25.53]], "largest_force_eV_per_A": 0.067}, "run_times": ["structure search with the learned potential PET-MAD and D3 (240 atoms): 614 s on 16 vCPUs (AMD EPYC).", "r²SCAN+rVV10 potentials and edges of a bulk crystal in our DFT code, 2 runs (20 to 40 atoms): 5 to 13 s each on 16 vCPUs (AMD EPYC, Intel Xeon).", "HSE06 band edges of a bulk crystal in our DFT code (40 atoms): 229 s on 60 vCPUs (Intel Xeon).", "HSE06 band edges of a bulk crystal in our DFT code (20 atoms): 13 s on 16 vCPUs (AMD EPYC).", "r²SCAN+rVV10 relaxation of a slab in our DFT code, 5 runs (100 to 240 atoms): 73 to 785 s each on 16 vCPUs (AMD EPYC).", "r²SCAN+rVV10 single point of a slab in our DFT code, 2 runs (240 atoms): 220 to 359 s each on 60 vCPUs (Intel Xeon).", "r²SCAN+rVV10 single point of a slab in our DFT code, 3 runs (100 to 140 atoms): 83 to 136 s each on 16 vCPUs (AMD EPYC)."]}